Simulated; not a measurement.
{"material": "Pnnm InS(100) on Pnma GdScO₃(100)", "family": "junctions of semiconductors and insulators", "design": {"substrate": "GdScO3", "film": "InS", "fit": 1}, "method": "One abrupt interface between two stoichiometric slabs in vacuum, at 0 K, with the film strained to the substrate. Indices are on the axes of each space group's standard setting. Each crystal was relaxed beforehand in r²SCAN+rVV10 in VASP. The learned potential PET-MAD ranked its faces and endings, and with D3 chose the arrangement, and but for magnetic metals and some other magnets set the film's thinning and inner displacements and each slab's far face, which DFT holds as they are. r²SCAN+rVV10 in our DFT code (PAW, 480 eV, dipole correction) relaxed up to 6 Å on each side of the interface, and the same atoms of each slab alone, for up to three pairs of endings. The values are those of the pair with the highest work of separation less the cost of its two cuts, which is the potential's less what the bare slabs gain in DFT. Band edges are those of the unstrained bulk crystals in HSE06, plus any spin–orbit shift from r²SCAN in VASP, lined up by the atoms' potentials in each slab's middle, and followed to the interface along any field there.", "check_against_measurements": {"summary": "The valence offsets were compared with published measurements on 103 pairs, whatever face was measured, and the conduction offsets on 40, many of them derived from measured gaps. They were 0.91 and 0.93 eV off (root mean square). Half of the valence offsets were within 0.38 eV, but 19 missed by over 1 eV, and the worst by 3.9 eV. Sorted afterwards, those with a face that is said to be made neutral by a partly filled plane, or with a warning of a field, did no better than predicting no change, and those with a gap of over 6 eV were about 1.2 eV off. The work and the dipole are unchecked. About a fifth of the library was added after this comparison: most of its magnets, ordered alloys and semimetals, every crystal of over 24 atoms, and those with Pr, Nd or a noble gas.", "properties": {"valence offset": {"bar": "missed, with a mean error in a change of 0.92 eV, against a bar of 0.35 and 1.76 for predicting no change", "least_change_taken_as_resolved": "0.95 eV"}, "conduction offset": {"bar": "missed, with a mean error in a change of 0.70 eV, against a bar of 0.35 and 1.42 for predicting no change", "least_change_taken_as_resolved": "0.95 eV"}}}, "known_limit": "Where our DFT code holds a lanthanide's 4f shell in the core, it uses pslibrary's PAW files with an added f projector. That projector was set by agreement with VASP, so a repeat in VASP isn't wholly independent.", "warnings": ["The 4f electrons of Gd are held in the core, as for a trivalent atom, by pslibrary's PAW files with an added f projector that was set by agreement with VASP.", "Nothing tests how far the two crystals would react in time, or whether this interface could be grown. Other faces, endings or oxygen contents can give very different values."], "caution": "Some of these results are doubtful; see the notes after them.", "substrate": {"formula": "GdScO3", "space_group": "Pnma", "lattice_lengths_A": [5.74, 7.91, 5.451], "face": "(100)", "cells_in_the_ending": 1, "outer_planes_before_relaxing": "O₂, GdO at 0.8 Å, Sc₂O at 1.2 Å, Gd at 1.5 Å", "on_the_relaxed_bare_face": "each element's outermost atom lies at a depth of 0.0 Å for O, 0.7 Å for Gd and 0.9 Å for Sc", "hse06_gap_eV": 6.28, "r2scan_rvv10_gap_without_spin_orbit_coupling_eV": 5.03, "spin_orbit_coupling_included": true, "bare_ionisation_energy_eV": 7.05, "bare_electron_affinity_eV": 0.77}, "film": {"formula": "InS", "space_group": "Pnnm", "lattice_lengths_A": [4.488, 10.7, 3.954], "face": "(100)", "cells_in_the_ending": 1, "outer_planes_before_relaxing": "S, In at 1.6 Å, S at 2.2 Å, In at 2.7 Å (the cut goes through a plane of S₂, and leaves it partly filled, with S)", "on_the_relaxed_bare_face": "each element's outermost atom lies at a depth of 0.0 Å for S and 1.3 Å for In", "note": "The lattice lengths are the unstrained crystal's, and the bare levels the strained film's.", "hse06_gap_eV": 1.89, "r2scan_rvv10_gap_without_spin_orbit_coupling_eV": 1.48, "spin_orbit_coupling_included": true, "bare_ionisation_energy_eV": 7.22, "bare_electron_affinity_eV": 5.33}, "fit": "2 cells of InS(100) on 2 of GdScO₃(100), with [001] along [010], in 86.2 Å² and 220 atoms; the film is strained by +1.9% and +0.0% in the plane and −2.4% along its normal", "values": {"valence_offset_eV": 0.98, "conduction_offset_eV": -3.42, "work_of_separation_J_per_m2": 0.64, "shortest_distance_across_A": 2.12, "interface_dipole_eV": 1.15, "alignment": "straddling (type I), with the lower conduction edge in InS and the higher valence edge in InS"}, "standard_errors": {}, "definitions": {"valence_offset_eV": "The film's valence edge less the substrate's.", "conduction_offset_eV": "The film's conduction edge less the substrate's.", "work_of_separation_J_per_m2": "The energy to part the interface into two relaxed slabs, with the film still strained.", "shortest_distance_across_A": "The shortest distance between an atom of the substrate and one of the film.", "interface_dipole_eV": "How far joining raises the film's levels against the substrate's, from where a common vacuum level puts them."}, "search": ["the learned potential PET-MAD, with D3's dispersion, relaxed 32 placings, and has a work of separation of 0.68 J/m² for this one", "GdScO₃ ends, before relaxing and in one cell of its face, in O₂, GdO at 0.8 Å, Sc₂O at 1.2 Å, Gd at 1.5 Å", "InS ends, before relaxing and in one cell of its face, in S, In at 1.6 Å, S at 2.2 Å, In at 2.7 Å (the cut goes through a plane of S₂, and leaves it partly filled, with S)", "the potential has no spin, and was given Y in place of Gd"], "other_endings": [], "bonding": "shortest distance across 2.12 Å (In–O, the film's atom first); contacts within 1.17 times their covalent radii and 0.7 Å of both atoms' shortest: In–O 2.3 per nm² at 2.12–2.20 Å, S–Sc 2.3 per nm² at 2.67–3.04 Å, S–Gd 2.3 per nm² at 2.83–3.11 Å", "structure": {"cell_A": [[0.0, 7.91, 0.0], [-10.903, 0.0, 0.0], [0.0, 0.0, 57.6]], "symbols": "O O Gd O Sc Sc O Gd O O O O Gd O Sc Sc O Gd O O O O Gd O Sc Sc O Gd O O O O Gd O Sc Sc O Gd O O O O Gd O Sc Sc O Gd O O O O Gd O Sc Sc O Gd O O O O Gd O Sc Sc O Gd O O O O Gd O Sc Sc O Gd O O O O Gd O Sc Sc O Gd O O O O Gd O Sc Sc O Gd O O O O Gd O Sc Sc O Gd O O O O Gd O Sc Sc O Gd O O O O Gd O Sc Sc O Gd O O O O Gd O Sc Sc O Gd O O S In S In In S S In In S S In In S S In In S S In In S S In In S S In In S S In In S S In In S In S S In S In In S S In In S S In In S S In In S S In In S S In In S S In In S S In In S S In In S In S", "substrate_atoms": 140, "positions_from_the_learned_potential_A": [[-1.99, 3.82, 6.98], [-1.99, 0.14, 6.98], [-2.63, 5.93, 7.66], [-4.87, 1.98, 7.43], [-5.63, 0.12, 7.83], [-5.63, 3.84, 7.83], [-0.52, 5.93, 8.0], [-2.79, 1.98, 7.97], [-3.88, 4.5, 8.92], [-3.87, 7.36, 8.92], [-1.03, 3.44, 9.57], [-1.02, 0.51, 9.58], [-5.3, 5.93, 10.25], [-3.45, 1.98, 10.25], [-2.76, 0.02, 10.6], [-2.76, 3.94, 10.6], [-2.05, 5.93, 10.84], [-0.11, 1.98, 10.99], [-4.39, 4.5, 11.75], [-4.38, 7.37, 11.75], [-1.68, 3.44, 12.34], [-1.68, 0.51, 12.34], [-2.83, 5.93, 13.1], [-4.77, 1.98, 13.16], [-5.45, 0.0, 13.46], [-5.45, 3.95, 13.46], [-0.68, 5.93, 13.76], [-2.63, 1.98, 13.82], [-3.77, 4.47, 14.57], [-3.77, 7.4, 14.57], [-1.04, 3.44, 15.21], [-1.04, 0.51, 15.21], [-5.35, 5.93, 15.97], [-3.41, 1.98, 16.03], [-2.73, 0.0, 16.33], [-2.73, 3.95, 16.33], [-2.05, 5.93, 16.63], [-0.1, 1.98, 16.69], [-4.41, 4.47, 17.44], [-4.41, 7.4, 17.44], [-1.68, 3.44, 18.08], [-1.68, 0.51, 18.08], [-2.83, 5.93, 18.84], [-4.77, 1.98, 18.9], [-5.45, 0.0, 19.2], [-5.45, 3.95, 19.2], [-0.68, 5.93, 19.5], [-2.63, 1.98, 19.56], [-3.77, 4.47, 20.31], [-3.77, 7.4, 20.31], [-1.07, 3.46, 20.93], [-1.09, 0.56, 20.91], [-5.34, 5.93, 21.65], [-3.42, 2.01, 21.77], [-2.71, 0.01, 22.11], [-2.73, 3.96, 22.08], [-2.05, 5.96, 22.47], [-0.12, 2.02, 22.37], [-4.45, 4.47, 23.12], [-4.6, 7.58, 22.92], [-1.64, 3.47, 23.85], [-1.55, 0.73, 23.71], [-2.61, 5.67, 24.78], [-4.93, 1.9, 24.7], [-5.23, 7.73, 24.8], [-5.34, 4.02, 24.86], [-0.47, 5.97, 25.09], [-2.78, 1.93, 25.24], [-3.59, 3.99, 25.76], [-3.42, 7.57, 25.5], [-7.44, 3.82, 6.98], [-7.44, 0.14, 6.98], [-8.08, 5.93, 7.66], [-10.33, 1.98, 7.43], [-0.18, 0.12, 7.83], [-0.18, 3.84, 7.83], [-5.97, 5.93, 8.0], [-8.24, 1.98, 7.97], [-9.33, 4.5, 8.92], [-9.33, 7.36, 8.92], [-6.48, 3.44, 9.57], [-6.48, 0.51, 9.58], [-10.75, 5.93, 10.25], [-8.9, 1.98, 10.25], [-8.21, 0.02, 10.6], [-8.21, 3.94, 10.6], [-7.5, 5.93, 10.84], [-5.56, 1.98, 10.99], [-9.84, 4.5, 11.75], [-9.84, 7.37, 11.75], [-7.14, 3.44, 12.34], [-7.14, 0.51, 12.34], [-8.28, 5.93, 13.1], [-10.22, 1.98, 13.16], [0.0, 0.0, 13.46], [0.0, 3.95, 13.46], [-6.13, 5.93, 13.76], [-8.08, 1.98, 13.82], [-9.22, 4.47, 14.57], [-9.22, 7.4, 14.57], [-6.49, 3.44, 15.21], [-6.49, 0.51, 15.21], [-10.8, 5.93, 15.97], [-8.86, 1.98, 16.03], [-8.18, 0.0, 16.33], [-8.18, 3.95, 16.33], [-7.5, 5.93, 16.63], [-5.55, 1.98, 16.69], [-9.86, 4.47, 17.44], [-9.86, 7.4, 17.44], [-7.14, 3.44, 18.08], [-7.14, 0.51, 18.08], [-8.28, 5.93, 18.84], [-10.22, 1.98, 18.9], [0.0, 0.0, 19.2], [0.0, 3.95, 19.2], [-6.13, 5.93, 19.5], [-8.08, 1.98, 19.56], [-9.22, 4.47, 20.31], [-9.22, 7.4, 20.31], [-6.49, 3.41, 20.94], [-6.54, 0.56, 20.9], [-10.82, 5.92, 21.68], [-8.86, 1.97, 21.74], [-8.18, 0.0, 22.02], [-8.15, 3.93, 22.06], [-7.46, 5.92, 22.33], [-5.57, 1.91, 22.42], [-9.9, 4.42, 23.03], [-9.89, 7.41, 23.05], [-7.13, 3.36, 23.85], [-7.17, 0.45, 23.86], [-8.08, 6.02, 24.52], [-10.17, 2.01, 24.59], [-10.83, 7.9, 24.77], [-10.73, 4.01, 24.83], [-6.03, 5.9, 25.18], [-8.17, 1.88, 25.21], [-9.01, 4.49, 25.8], [-9.04, 7.59, 25.77], [-5.27, 2.42, 50.62], [-4.94, 4.4, 49.29], [-2.65, 4.39, 48.18], [-7.18, 4.4, 47.45], [-2.47, 2.42, 46.62], [-8.49, 2.42, 46.42], [-4.92, 2.41, 45.83], [-10.82, 2.42, 45.39], [-5.21, 4.39, 44.22], [-10.32, 4.4, 43.82], [-2.76, 4.39, 43.7], [-7.84, 4.39, 43.24], [-2.39, 2.42, 42.09], [-8.21, 2.41, 41.63], [-4.87, 2.42, 41.51], [-10.68, 2.42, 41.05], [-5.23, 4.4, 39.9], [-10.32, 4.4, 39.44], [-2.76, 4.39, 39.32], [-7.84, 4.39, 38.86], [-2.39, 2.42, 37.71], [-8.21, 2.41, 37.25], [-4.87, 2.42, 37.13], [-10.68, 2.42, 36.67], [-5.23, 4.4, 35.52], [-10.32, 4.4, 35.06], [-2.76, 4.39, 34.94], [-7.84, 4.39, 34.48], [-2.39, 2.42, 33.33], [-8.15, 2.41, 32.93], [-4.72, 2.46, 32.38], [-10.64, 2.4, 32.47], [-5.49, 4.48, 31.0], [-10.43, 4.3, 30.79], [-4.19, 4.59, 28.91], [-8.04, 4.21, 30.03], [-2.75, 2.64, 29.51], [-8.43, 2.24, 28.34], [-0.07, 2.1, 28.62], [-0.87, 4.11, 27.36], [-5.27, 6.37, 50.62], [-4.94, 0.44, 49.29], [-2.65, 0.44, 48.18], [-7.18, 0.45, 47.45], [-2.47, 6.37, 46.62], [-8.49, 6.38, 46.42], [-4.92, 6.37, 45.83], [-10.82, 6.38, 45.39], [-5.21, 0.43, 44.22], [-10.32, 0.44, 43.82], [-2.76, 0.43, 43.7], [-7.84, 0.43, 43.24], [-2.39, 6.37, 42.09], [-8.21, 6.36, 41.63], [-4.87, 6.38, 41.51], [-10.68, 6.37, 41.05], [-5.23, 0.44, 39.9], [-10.32, 0.44, 39.44], [-2.76, 0.43, 39.32], [-7.84, 0.43, 38.86], [-2.39, 6.37, 37.71], [-8.21, 6.36, 37.25], [-4.87, 6.38, 37.13], [-10.68, 6.37, 36.67], [-5.23, 0.44, 35.52], [-10.32, 0.44, 35.06], [-2.76, 0.43, 34.94], [-7.84, 0.43, 34.48], [-2.39, 6.37, 33.33], [-8.19, 6.36, 32.9], [-4.75, 6.46, 32.42], [-10.68, 6.3, 32.35], [-5.44, 0.51, 30.9], [-10.39, 0.45, 30.82], [-4.2, 0.65, 28.75], [-8.01, 0.31, 30.01], [-2.37, 6.63, 29.51], [-8.05, 6.21, 28.51], [-10.06, 6.03, 27.07], [-0.89, 0.16, 27.33]], "relaxed_positions_A": [[-1.99, 3.82, 6.98], [-1.99, 0.14, 6.98], [-2.63, 5.93, 7.66], [-4.87, 1.98, 7.43], [-5.63, 0.12, 7.83], [-5.63, 3.84, 7.83], [-0.52, 5.93, 8.0], [-2.79, 1.98, 7.97], [-3.88, 4.5, 8.92], [-3.87, 7.36, 8.92], [-1.03, 3.44, 9.57], [-1.02, 0.51, 9.58], [-5.3, 5.93, 10.25], [-3.45, 1.98, 10.25], [-2.76, 0.02, 10.6], [-2.76, 3.94, 10.6], [-2.05, 5.93, 10.84], [-0.11, 1.98, 10.99], [-4.39, 4.5, 11.75], [-4.38, 7.37, 11.75], [-1.68, 3.44, 12.34], [-1.68, 0.51, 12.34], [-2.83, 5.93, 13.1], [-4.77, 1.98, 13.16], [-5.45, 0.0, 13.46], [-5.45, 3.95, 13.46], [-0.68, 5.93, 13.76], [-2.63, 1.98, 13.82], [-3.77, 4.47, 14.57], [-3.77, 7.4, 14.57], [-1.04, 3.44, 15.21], [-1.04, 0.51, 15.21], [-5.35, 5.93, 15.97], [-3.41, 1.98, 16.03], [-2.73, 0.0, 16.33], [-2.73, 3.95, 16.33], [-2.05, 5.93, 16.63], [-0.1, 1.98, 16.69], [-4.41, 4.47, 17.44], [-4.41, 7.4, 17.44], [-1.68, 3.44, 18.08], [-1.68, 0.51, 18.08], [-2.83, 5.93, 18.84], [-4.77, 1.98, 18.9], [-5.45, 0.0, 19.2], [-5.45, 3.95, 19.2], [-0.68, 5.93, 19.5], [-2.63, 1.98, 19.56], [-3.77, 4.47, 20.31], [-3.77, 7.4, 20.31], [-1.08, 3.46, 20.93], [-1.07, 0.51, 20.94], [-5.34, 5.94, 21.67], [-3.41, 1.97, 21.82], [-2.72, 0.01, 22.1], [-2.74, 3.95, 22.1], [-2.11, 5.93, 22.44], [-0.13, 2.0, 22.42], [-4.56, 4.31, 23.04], [-4.49, 7.5, 23.1], [-1.6, 3.38, 23.77], [-1.6, 0.57, 23.81], [-2.68, 6.0, 24.76], [-5.09, 2.0, 24.83], [-5.32, 7.82, 24.91], [-5.35, 4.1, 24.87], [-0.52, 5.93, 25.12], [-2.83, 2.04, 25.27], [-3.57, 4.21, 25.65], [-3.54, 7.78, 25.72], [-7.44, 3.82, 6.98], [-7.44, 0.14, 6.98], [-8.08, 5.93, 7.66], [-10.33, 1.98, 7.43], [-0.18, 0.12, 7.83], [-0.18, 3.84, 7.83], [-5.97, 5.93, 8.0], [-8.24, 1.98, 7.97], [-9.33, 4.5, 8.92], [-9.33, 7.36, 8.92], [-6.48, 3.44, 9.57], [-6.48, 0.51, 9.58], [-10.75, 5.93, 10.25], [-8.9, 1.98, 10.25], [-8.21, 0.02, 10.6], [-8.21, 3.94, 10.6], [-7.5, 5.93, 10.84], [-5.56, 1.98, 10.99], [-9.84, 4.5, 11.75], [-9.84, 7.37, 11.75], [-7.14, 3.44, 12.34], [-7.14, 0.51, 12.34], [-8.28, 5.93, 13.1], [-10.22, 1.98, 13.16], [0.0, 0.0, 13.46], [0.0, 3.95, 13.46], [-6.13, 5.93, 13.76], [-8.08, 1.98, 13.82], [-9.22, 4.47, 14.57], [-9.22, 7.4, 14.57], [-6.49, 3.44, 15.21], [-6.49, 0.51, 15.21], [-10.8, 5.93, 15.97], [-8.86, 1.98, 16.03], [-8.18, 0.0, 16.33], [-8.18, 3.95, 16.33], [-7.5, 5.93, 16.63], [-5.55, 1.98, 16.69], [-9.86, 4.47, 17.44], [-9.86, 7.4, 17.44], [-7.14, 3.44, 18.08], [-7.14, 0.51, 18.08], [-8.28, 5.93, 18.84], [-10.22, 1.98, 18.9], [0.0, 0.0, 19.2], [0.0, 3.95, 19.2], [-6.13, 5.93, 19.5], [-8.08, 1.98, 19.56], [-9.22, 4.47, 20.31], [-9.22, 7.4, 20.31], [-6.52, 3.42, 20.93], [-6.5, 0.53, 20.94], [-10.84, 5.92, 21.71], [-8.84, 1.97, 21.78], [-8.17, 0.02, 22.04], [-8.18, 3.94, 22.06], [-7.5, 5.93, 22.29], [-5.57, 1.99, 22.47], [-9.89, 4.43, 23.11], [-9.87, 7.41, 23.12], [-7.23, 3.5, 23.91], [-7.16, 0.49, 23.86], [-8.15, 5.94, 24.48], [-10.18, 1.97, 24.63], [-10.81, 7.86, 24.83], [-10.84, 3.99, 24.88], [-6.07, 5.96, 25.17], [-8.16, 1.93, 25.28], [-9.12, 4.47, 25.95], [-9.04, 7.57, 25.85], [-5.13, 2.39, 50.68], [-4.8, 4.37, 49.34], [-2.51, 4.36, 48.23], [-7.04, 4.37, 47.5], [-2.32, 2.39, 46.67], [-8.35, 2.39, 46.47], [-4.78, 2.38, 45.89], [-10.68, 2.39, 45.45], [-5.07, 4.36, 44.28], [-10.17, 4.37, 43.88], [-2.61, 4.36, 43.75], [-7.7, 4.36, 43.3], [-2.25, 2.39, 42.14], [-8.06, 2.38, 41.69], [-4.72, 2.39, 41.56], [-10.54, 2.39, 41.11], [-5.09, 4.37, 39.95], [-10.17, 4.37, 39.5], [-2.61, 4.36, 39.37], [-7.7, 4.36, 38.92], [-2.25, 2.39, 37.76], [-8.06, 2.38, 37.31], [-4.72, 2.39, 37.18], [-10.54, 2.39, 36.73], [-5.09, 4.37, 35.57], [-10.17, 4.37, 35.12], [-2.61, 4.36, 34.99], [-7.7, 4.36, 34.54], [-2.25, 2.39, 33.38], [-8.07, 2.39, 32.99], [-4.65, 2.44, 32.65], [-10.54, 2.4, 32.41], [-5.31, 4.42, 31.13], [-10.28, 4.34, 30.75], [-3.82, 4.68, 29.19], [-7.86, 4.11, 30.09], [-2.42, 2.64, 29.62], [-8.3, 2.12, 28.38], [0.09, 1.64, 28.64], [-1.1, 3.23, 27.17], [-5.13, 6.34, 50.68], [-4.8, 0.41, 49.34], [-2.51, 0.41, 48.23], [-7.04, 0.42, 47.5], [-2.32, 6.34, 46.67], [-8.35, 6.35, 46.47], [-4.78, 6.34, 45.89], [-10.68, 6.35, 45.45], [-5.07, 0.4, 44.28], [-10.17, 0.41, 43.88], [-2.61, 0.4, 43.75], [-7.7, 0.4, 43.3], [-2.25, 6.34, 42.14], [-8.06, 6.33, 41.69], [-4.72, 6.35, 41.56], [-10.54, 6.34, 41.11], [-5.09, 0.41, 39.95], [-10.17, 0.41, 39.5], [-2.61, 0.4, 39.37], [-7.7, 0.4, 38.92], [-2.25, 6.34, 37.76], [-8.06, 6.33, 37.31], [-4.72, 6.35, 37.18], [-10.54, 6.34, 36.73], [-5.09, 0.41, 35.57], [-10.17, 0.41, 35.12], [-2.61, 0.4, 34.99], [-7.7, 0.4, 34.54], [-2.25, 6.34, 33.38], [-8.01, 6.32, 32.96], [-4.71, 6.39, 32.68], [-10.51, 6.2, 32.52], [-5.26, 0.49, 31.13], [-10.16, 0.34, 30.92], [-4.04, 0.67, 29.0], [-7.77, 0.22, 30.11], [-2.28, 6.78, 30.0], [-7.72, 6.13, 28.57], [-9.78, 6.03, 27.22], [-0.84, -0.5, 27.69]], "largest_force_eV_per_A": 0.218}, "notes_on_the_results": {"warnings": ["InS's bare levels, and so the dipole, are those of its partly filled plane, and may be far from a real surface's. So may the line-up, where the crystals hardly bond.", "The joined cell has rearranged, moving an atom of S in InS by 2.3 Å, and another search could end elsewhere.", "The crystals have begun to react or mix, and the values include that. These atoms have lost at least half of their shortest bonds to their own crystal, and are bonded to the other: 1 In of InS (from S to O).", "Relaxation hadn't settled in the joined cell (0.22 eV/Å)."]}, "run_times": ["structure search with the learned potential PET-MAD and D3 (220 atoms): 691 s on 16 vCPUs (AMD EPYC).", "r²SCAN+rVV10 potentials and edges of a bulk crystal in our DFT code (20 atoms): 10 s on 16 vCPUs (AMD EPYC).", "HSE06 band edges of a bulk crystal in our DFT code (20 atoms): 62 s on 60 vCPUs (AMD EPYC).", "r²SCAN+rVV10 potentials and edges of a bulk crystal in our DFT code (8 atoms): 10 s on 16 vCPUs (Intel Xeon).", "HSE06 band edges of a bulk crystal in our DFT code (8 atoms): 8 s on 16 vCPUs (AMD EPYC).", "r²SCAN+rVV10 relaxation of a slab in our DFT code, 4 runs (140 to 220 atoms): 477 to 9,657 s each on 16 vCPUs (AMD EPYC, Intel Xeon).", "r²SCAN+rVV10 single point of a slab in our DFT code, 2 runs (140 to 220 atoms): 322 to 9,747 s each on 16 vCPUs (Intel Xeon).", "r²SCAN+rVV10 relaxation of a slab in our DFT code (80 atoms): 100 s on 16 vCPUs (Intel Xeon).", "r²SCAN+rVV10 single point of a slab in our DFT code (80 atoms): 76 s on 16 vCPUs (Intel Xeon)."]}